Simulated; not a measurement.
{"film": "amorphous InGaZnO₄", "defect": "an oxygen vacancy", "series": "Oxygen vacancies in amorphous InGaZnO₄, from site to site", "method": "Plane-wave PAW DFT in our DFT code, at the one k-point (¼, ¼, ¼) and at the film's own fixed lattice. r²SCAN found the structures, with the middle of a smooth cutoff at 330 eV in the searches and then at 540 eV. HSE06, DD-PBE0 and HISS are single points at those structures, at 510 eV. DD-PBE0 has 1/ε∞ = 0.276 of exact exchange, by the film's calculated ε∞, and HISS is a double range-separated hybrid. An even number of electrons was relaxed without spin, and then tested for a lower magnetic state in r²SCAN, but in the hybrids only at saddles with a narrow gap. \"HSE06, relaxed\" is no single point, but has each structure converged again in HSE06. At each charge DFT relaxed starting structures about the site, and for a full shell that stayed there a learned potential proposed more. The lowest form at the site was taken, which needn't be the lowest in the cell. Where hops were searched, it then settled, step by step, into any lower minimum that it reaches with its electrons kept, either over less than 0.2 eV or, if that minimum is no hop away, by a way no higher than its lowest hop. Values are for the settled form unless they say otherwise. A vacancy lies at that O site of the perfect film which is left over when all O are matched to those by the least movement, so it can move while trapped electrons stay on some of the same metals. An ionised one often settles at another site, and its main level then includes that move. Annealing, which wasn't done, would let an ionised one find lower sites and the glass close up further about it, and so raise its levels. A hop moves an O or H by over 1.5 Å to another site, or changes what an H is bonded to. It keeps any trapped electrons at every minimum and saddle on its way, and in r²SCAN has a barrier back of at least 0.15 eV. Its barrier is r²SCAN's highest saddle over the start, with no zero-point energy or correction for images. Where it has several, those within 0.1 eV of that one were tested too, and some lower ones, as where its prefactor is large. Its rate adds the waiting time over any of them that lengthens the wait by a quarter or more in some method. An untested one may still be the slowest. A rate is along that one way, and counts no time in any minimum but the start. A hop's end may fall further. A single hop may be undone, so these aren't the activation energies of diffusion. Climbing-image nudged elastic bands (NEBs) ran towards the likeliest neighbouring minima. A saddle was sought at each hump, and any that converged was relaxed down both sides, until saddles, or NEBs with no hump, joined the two ends, or a few rounds had run. The lowest hops found are given, with each sort of end in turn. Rates are from harmonic transition-state theory with quantum modes and no thermal expansion, times Skodje and Truhlar's tunnelling factor for a parabolic barrier. A prefactor is one saddle's rate divided by exp(−barrier/kT), so it includes the zero-point energy, which the barrier leaves out. Every method's rate has r²SCAN's prefactor, in which any other mode within 15 cm⁻¹ of zero counts as 15. The modes are the whole cell's, at the lower cutoff. Structures and charges are r²SCAN's. In, Ga and Zn count as bonded to O within 2.65, 2.35 and 2.5 Å, and to H within 2.45, 2.2 and 2.25. A bond to O is broken or made if it passes that by 0.15 Å on both sides. Coordinates are in Å from the O, the vacant site, the H or the middle of two H.", "film's_making": "The film is modelled by 8 cubic, periodic and stoichiometric cells of 168 atoms, with no surface and no hydrogen of their own. A learned potential cooled each from a melt, at 10 K/ps from 1,900 to 700 K, at no pressure. r²SCAN relaxed the cells to zero pressure, though a cube keeps a shear stress of about 1 GPa, and aged them: it put a vacancy (neutral, and +2) or a proton at each O, or a hydride beside each metal atom, relaxed, undid that and relaxed again, and kept any form that was over 0.04 eV lower with no O–O or metal–metal bond. A wider search can still find lower ones. A sputtered or ALD film isn't made so, and its structure may differ.", "known_errors": "At 34 sites r²SCAN's search was repeated with twice the effort and another seed. Of their 50 lowest barriers, 37 stayed within 0.05 eV. The rest moved by a median of 24%, and three several-fold, mostly as the defect began in another form. At the full cutoff and with opposite finite differences, 12 hops' r²SCAN prefactors moved by 0.08 of a decade (root mean square; 20%), but the harmonic approximation itself wasn't tested. Converged again in cells eight times as large, in r²SCAN at the lower cutoff, 61 barriers moved by 0.10 eV (root mean square; 12% of their mean), and most where the defect rearranges the film widely. Nine more had saddles whose filled level lay over r²SCAN's conduction edge or within 0.3 eV of it, and at least four of those ionised. Even with their electrons kept at the defect, the nine fell by 25% on average (17% in HSE06 at those structures), and two by over 75%. At the same structures, 31 r²SCAN barriers differed in VASP by 0.05 eV (root mean square; 6%). Against the RPA at the same structures, 36 barriers of defects with H were on average 12% lower in r²SCAN, and 7 to 8% in HSE06 and DD-PBE0, while HISS's scattered by 12%. For 24 of bare vacancies, the root mean square difference was 5% in HSE06 and DD-PBE0, 10% in r²SCAN and 14% in HISS. ", "lab_check": "We found no measured barrier or rate that is known to be this defect's, so these values are unchecked. Models of films' anneals and transistors' drift that were built on like calculations have missed their tests against measurements.", "cell": {"atoms": "In24 Ga24 Zn24 O96", "side_Å": 12.96, "film's_density_g/cm³": 5.84}, "site": "cell 4, site 106 (GaZn3), an O that was chosen at random, apart from its cell's others", "charges": [{"charge": "+2", "start": {"vacant_O_site_in_the_perfect_film,_which_isn't_the_chosen_one": {"its_metals_(and_how_many_O_each_has)": "Ga at 1.86 Å (4 O), Zn at 1.89 Å (4 O), Zn at 1.96 Å (4 O)", "Bader_charge_e": -1.3, "electron's_potential_energy_over_the_mean_at_O_eV": -0.08}}, "search": "21 relaxations at neighbouring places, 57 NEBs and 72 saddles", "hops": [{"hop": "the vacancy moves", "saddles_on_the_way": 3, "at_the_highest": "a rearrangement on the way", "film's_change": {"furthest_move": "O by 2.40 Å", "move_over_0.5_Å": "6 O, 6 Zn and 1 In", "bonds_broken": "1 In–O and 7 Zn–O", "bonds_made": "2 In–O and 8 Zn–O"}, "saddle": {"its_unstable_mode_moves_most": "O", "moving_O's_metals": "Ga at 1.89 Å (4 O), Zn at 1.98 Å (4 O), Zn at 2.09 Å (4 O), Zn at 2.22 Å (4 O)", "atoms_within_3.5_Å_of_the_moving_O_xyz": "O 0.00 0.00 0.00; Ga -0.20 -1.80 -0.55; Zn -1.81 0.78 0.23; Zn 1.48 0.85 -1.20; Zn 1.64 -0.59 1.38; O 1.39 -2.15 0.28; O 2.54 0.95 0.64; O -0.76 -1.73 -2.28; O -2.77 -0.73 1.05; O -1.72 2.39 1.18; O 0.76 2.46 -2.11; O -1.43 -3.06 0.15; O -2.91 0.98 -1.43", "imaginary_wavenumber_cm⁻¹": 35}, "end": {"metals_about_the_emptied_site": "InGaZn2"}, "end_over_the_start_eV": {"r²SCAN": -0.27, "HSE06": -0.21, "DD-PBE0": -0.18, "HISS": -0.04, "HSE06, relaxed": -0.2}, "barrier_eV": {"r²SCAN": 0.61, "HSE06": 0.72, "DD-PBE0": 0.75, "HISS": 0.91, "HSE06, relaxed": 0.73}, "barrier's_range_across_methods": {"eV": 0.3, "percent_of_their_mean": 40}, "zero-point_change_eV": -0.08, "rates": {"100 °C": {"prefactor_THz": 260.0, "log10_of_the_rate_per_second": {"r²SCAN": 6.1, "HSE06": 4.7, "DD-PBE0": 4.3, "HISS": 2.1, "HSE06, relaxed": 4.6}, "range_in_decades": 4.0}, "250 °C": {"prefactor_THz": 200.0, "log10_of_the_rate_per_second": {"r²SCAN": 8.4, "HSE06": 7.4, "DD-PBE0": 7.1, "HISS": 5.5, "HSE06, relaxed": 7.3}, "range_in_decades": 2.9}, "400 °C": {"prefactor_THz": 180.0, "log10_of_the_rate_per_second": {"r²SCAN": 9.7, "HSE06": 8.9, "DD-PBE0": 8.7, "HISS": 7.4, "HSE06, relaxed": 8.8}, "range_in_decades": 2.2}}}, {"hop": "the vacancy moves", "saddles_on_the_way": 3, "film's_change": {"furthest_move": "O by 2.21 Å", "move_over_0.5_Å": "3 O, 2 Ga and 2 Zn", "bonds_broken": "1 In–O, 3 Ga–O and 2 Zn–O", "bonds_made": "3 Ga–O and 1 Zn–O"}, "saddle": {"its_unstable_mode_moves_most": "O", "moving_O's_metals": "Zn at 1.88 Å (4 O), Zn at 1.96 Å (4 O), Ga at 2.26 Å (5 O)", "atoms_within_3.5_Å_of_the_moving_O_xyz": "O 0.00 0.00 0.00; Zn 1.29 -0.35 1.33; Zn -1.40 -0.95 0.98; Ga 0.88 -0.42 -2.04; Ga -1.29 1.90 1.19; O -0.79 0.08 -2.65; O -2.54 0.53 1.41; O 2.14 0.95 -1.86; O -0.18 -1.09 2.78; O -2.02 -2.32 -0.23; Zn -2.45 0.47 -1.94; O 1.72 -2.10 -1.86; O 2.73 0.74 1.74; O 1.94 -2.34 1.54; O -1.23 3.19 -0.09; O -0.01 2.55 2.39", "imaginary_wavenumber_cm⁻¹": 162}, "end": {"metals_about_the_emptied_site": "InGa2Zn"}, "end_over_the_start_eV": {"r²SCAN": -0.09, "HSE06": -0.16, "DD-PBE0": -0.14, "HISS": -0.13, "HSE06, relaxed": -0.16}, "barrier_eV": {"r²SCAN": 0.7, "HSE06": 0.64, "DD-PBE0": 0.66, "HISS": 0.63, "HSE06, relaxed": 0.65}, "barrier's_range_across_methods": {"eV": 0.08, "percent_of_their_mean": 12}, "zero-point_change_eV": -0.02, "other_saddles_that_slow_it": [{"over_r²SCAN's_highest_eV": {"r²SCAN": -0.05, "HSE06": 0.02, "DD-PBE0": 0.03, "HISS": 0.11}, "imaginary_wavenumber_cm⁻¹": 114, "zero-point_change_eV": -0.03, "prefactor_THz": {"100 °C": 40.0, "250 °C": 37.0, "400 °C": 36.0}}, {"over_r²SCAN's_highest_eV": {"r²SCAN": -0.1, "HSE06": -0.03, "DD-PBE0": -0.03, "HISS": 0.03}, "imaginary_wavenumber_cm⁻¹": 146, "zero-point_change_eV": -0.02, "prefactor_THz": {"100 °C": 26.0, "250 °C": 26.0, "400 °C": 26.0}}], "rates": {"100 °C": {"prefactor_THz": 120.0, "log10_of_the_rate_per_second": {"r²SCAN": 4.3, "HSE06": 4.5, "DD-PBE0": 4.2, "HISS": 3.6, "HSE06, relaxed": 4.4}, "range_in_decades": 0.9}, "250 °C": {"prefactor_THz": 130.0, "log10_of_the_rate_per_second": {"r²SCAN": 6.9, "HSE06": 7.0, "DD-PBE0": 6.8, "HISS": 6.3, "HSE06, relaxed": 6.9}, "range_in_decades": 0.6}, "400 °C": {"prefactor_THz": 130.0, "log10_of_the_rate_per_second": {"r²SCAN": 8.3, "HSE06": 8.4, "DD-PBE0": 8.2, "HISS": 7.9, "HSE06, relaxed": 8.3}, "range_in_decades": 0.5}}, "notes": ["Its rates count the other saddles given too, while the barrier and the prefactor beside them are those of r²SCAN's highest alone. A height over it is from single points at both saddles, as the search left them, with spin tested only at a narrow gap. Relaxed HSE06 takes HSE06's."]}, {"hop": "the vacancy moves", "saddles_on_the_way": 3, "at_the_highest": "a rearrangement on the way", "film's_change": {"furthest_move": "O by 2.93 Å", "move_over_0.5_Å": "1 O, 1 Ga and 3 Zn", "bonds_broken": "3 In–O, 1 Ga–O and 2 Zn–O", "bonds_made": "1 Ga–O and 2 Zn–O"}, "saddle": {"its_unstable_mode_moves_most": "Zn", "moving_O's_metals": "Zn at 1.99 Å (4 O), Zn at 1.99 Å (5 O), In at 2.05 Å (4 O), Zn at 2.44 Å (4 O)", "atoms_within_3.5_Å_of_the_moving_O_xyz": "O 0.00 0.00 0.00; Zn -0.25 1.95 -0.27; Zn 0.66 0.19 1.87; In -1.36 -1.01 -1.15; Zn 1.08 -2.17 -0.29; O 0.30 2.17 1.64; O -0.94 -2.65 0.09; O 1.08 -1.70 -2.09; O 2.63 0.49 1.18; O 2.16 1.29 -1.82; O -3.20 0.01 -1.14; O 1.23 -1.99 2.48; Ga 3.28 0.83 -0.48; O -2.33 2.57 -0.38", "imaginary_wavenumber_cm⁻¹": 53}, "end": {"metals_about_the_emptied_site": "In2GaZn"}, "end_over_the_start_eV": {"r²SCAN": -0.12, "HSE06": -0.17, "DD-PBE0": -0.12, "HISS": 0.01, "HSE06, relaxed": -0.17}, "barrier_eV": {"r²SCAN": 0.72, "HSE06": 0.71, "DD-PBE0": 0.74, "HISS": 0.81, "HSE06, relaxed": 0.71}, "barrier's_range_across_methods": {"eV": 0.11, "percent_of_their_mean": 14}, "zero-point_change_eV": -0.05, "other_saddles_that_slow_it": [{"over_r²SCAN's_highest_eV": {"r²SCAN": -0.11, "HSE06": -0.1, "DD-PBE0": -0.11, "HISS": -0.15}, "imaginary_wavenumber_cm⁻¹": 146, "zero-point_change_eV": -0.02, "prefactor_THz": {"100 °C": 26.0, "250 °C": 26.0, "400 °C": 26.0}}], "rates": {"100 °C": {"prefactor_THz": 340.0, "log10_of_the_rate_per_second": {"r²SCAN": 4.7, "HSE06": 4.7, "DD-PBE0": 4.4, "HISS": 3.5, "HSE06, relaxed": 4.8}, "range_in_decades": 1.3}, "250 °C": {"prefactor_THz": 300.0, "log10_of_the_rate_per_second": {"r²SCAN": 7.3, "HSE06": 7.3, "DD-PBE0": 7.1, "HISS": 6.5, "HSE06, relaxed": 7.3}, "range_in_decades": 0.8}, "400 °C": {"prefactor_THz": 280.0, "log10_of_the_rate_per_second": {"r²SCAN": 8.7, "HSE06": 8.7, "DD-PBE0": 8.5, "HISS": 8.1, "HSE06, relaxed": 8.7}, "range_in_decades": 0.6}}, "notes": ["Its rates count the other saddle given too, while the barrier and the prefactor beside them are those of r²SCAN's highest alone. A height over it is from single points at both saddles, as the search left them, with spin tested only at a narrow gap. Relaxed HSE06 takes HSE06's."]}]}, {"charge": "0", "start": {"vacant_O_site_in_the_perfect_film": {"its_metals_(and_how_many_O_each_has)": "Ga at 1.81 Å (4 O), Zn at 2.02 Å (4 O), Zn at 2.09 Å (4 O), Zn at 2.17 Å (4 O)", "Bader_charge_e": -1.29, "electron's_potential_energy_over_the_mean_at_O_eV": -0.64}, "trapped_electrons": {"of_the_highest_filled_level": "Ga with 3 O has 22% (and gains 0.77 e), Zn with 3 O has 18% (and gains 0.41 e)", "closest_of_those_metals": "Ga–Zn at 2.42 Å, against 3.15 in the perfect film"}}, "search": "14 relaxations at neighbouring places, 14 NEBs and 16 saddles", "ionising": "It can give electrons to the conduction band. In r²SCAN the lowest such way found has its top 1.86 eV over the start. That is only an upper bound, and has no rate, since the band lies well over its true edge at this k-point.", "hops": [{"hop": "the vacancy moves", "saddles_on_the_way": 1, "film's_change": {"furthest_move": "O by 2.75 Å", "move_over_0.5_Å": "2 O, 2 Ga and 1 Zn", "bonds_broken": "1 In–O and 2 Ga–O", "bonds_made": "1 Ga–O and 2 Zn–O"}, "saddle": {"its_unstable_mode_moves_most": "Ga", "moving_O's_metals": "Ga at 1.86 Å (3 O), Zn at 1.96 Å (4 O), Zn at 2.08 Å (4 O)", "atoms_within_3.5_Å_of_the_moving_O_xyz": "O 0.00 0.00 0.00; Ga 1.62 0.90 0.17; Zn 0.34 -1.72 0.88; Zn 0.04 -0.32 -2.06; Ga -1.98 0.05 1.72; O -1.45 -1.68 1.67; O 1.07 2.50 -0.69; O -1.76 -1.33 -1.94; O -2.72 1.06 0.43; O 0.29 -2.85 -0.82; Zn -3.10 -0.30 -0.83; O 2.04 2.01 1.74; Zn 3.27 -0.85 0.16; O -0.46 1.37 -3.09; O 1.96 -1.98 2.09", "imaginary_wavenumber_cm⁻¹": 86}, "end": {"trapped_electrons": {"of_the_highest_filled_level": "Ga with 3 O has 19% (and gains 0.62 e), Zn with 3 O has 17% (and gains 0.40 e)", "closest_of_those_metals": "Ga–Zn at 2.47 Å, against 3.20 in the perfect film"}, "metals_about_the_emptied_site": "Ga3"}, "end_over_the_start_eV": {"r²SCAN": 1.32, "HSE06": 1.43, "DD-PBE0": 1.49, "HISS": 1.71, "HSE06, relaxed": 1.41}, "barrier_eV": {"r²SCAN": 1.76, "HSE06": 1.83, "DD-PBE0": 1.87, "HISS": 2.05, "HSE06, relaxed": 1.84}, "barrier's_range_across_methods": {"eV": 0.29, "percent_of_their_mean": 16}, "zero-point_change_eV": -0.04, "rates": {"100 °C": {"prefactor_THz": 96.0, "log10_of_the_rate_per_second": {"r²SCAN": -9.7, "HSE06": -10.8, "DD-PBE0": -11.3, "HISS": -13.7, "HSE06, relaxed": -10.8}, "range_in_decades": 4.0}, "250 °C": {"prefactor_THz": 87.0, "log10_of_the_rate_per_second": {"r²SCAN": -3.0, "HSE06": -3.7, "DD-PBE0": -4.1, "HISS": -5.8, "HSE06, relaxed": -3.7}, "range_in_decades": 2.8}, "400 °C": {"prefactor_THz": 83.0, "log10_of_the_rate_per_second": {"r²SCAN": 0.8, "HSE06": 0.2, "DD-PBE0": -0.1, "HISS": -1.4, "HSE06, relaxed": 0.2}, "range_in_decades": 2.2}}, "notes": ["At the end, in r²SCAN, the highest filled level lies over the conduction edge or within 0.3 eV of it, so in a larger cell the band may take its electrons."]}]}], "note_on_the_runs": "A run of rough relaxations has up to four, with the time of all and the steps of the longest.", "run_times": ["rough r²SCAN relaxations of a search, in our DFT code, 11 runs (167 atoms): 70 to 540 s each on 8 vCPUs (AMD EPYC).", "rough r²SCAN bands, with their saddles and descents, in our DFT code, 71 runs (167 atoms): 98 to 1,665 s each on 8 vCPUs (AMD EPYC, Intel Xeon).", "r²SCAN saddle search and single point, in our DFT code, 5 runs (167 atoms): 313 to 1,234 s each on 8 vCPUs (AMD EPYC).", "single points in HSE06, DD-PBE0, HISS, with the search for lower states, in our DFT code, 8 runs (167 atoms): 46 to 105 s each on one H200.", "HSE06 saddle search and single point, in our DFT code, 4 runs (167 atoms): 25 to 49 s each on one H200.", "r²SCAN relaxation and single point, in our DFT code, 4 runs (167 atoms): 214 to 317 s each on 8 vCPUs (AMD EPYC).", "HSE06 relaxation and single point, in our DFT code, 4 runs (167 atoms): 21 to 24 s each on one H200.", "the whole cell's rough r²SCAN force constants, by finite differences, in our DFT code, 6 runs (167 atoms): 169 to 213 s each on one H200.", "the whole cell's rough r²SCAN force constants, by finite differences, in our DFT code, 3 runs (167 atoms): 183 to 194 s each on one H100.", "single points in r²SCAN, HSE06, DD-PBE0, HISS, with the search for lower states, in our DFT code, 6 runs (167 atoms): 41 to 47 s each on one H100."]}